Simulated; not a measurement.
{"formula": "Zr2PtAu", "space_group": "P2_1/m", "property": "orbital make-up of the electronic states", "method": {"name": "r²SCAN, with Löwdin's projections of the states", "program": "our DFT code", "known_error": "In our tests on 61 crystals, our DFT code and VASP agreed within 0.05 eV on a centre and 1 point on a share nine times in ten, but another choice of orbitals often changes a share by 10 to 60% of itself, and typically moves a centre by 0.1 eV, or by 0.3 for an early metal's d and 0.7 for a metal's p."}, "notes": ["Our DFT code projects the states on free atoms' orbitals, made orthogonal by Löwdin's method, and our own script averages over energy, so counts and shares are approximate.", "A shell's centre is the mean energy of the middle 80% of its filled states, over all its element's atoms, and its marks are the means around their 10% and 90% points. Its count includes its share of the bonds, so a formally empty shell has one too.", "Energies are from the Fermi level, and states are counted down to −12 eV, or −17 for Zr 4d. A shell may have gaps between its marks, so its centre is a mean and needn't be a level. Weight in a distant band can pull a mark far out, and the centre too.", "Densities of states are of both spins, and are converged to about 5%, except beside narrow peaks and in dips. Those at the Fermi level are averaged over about 0.1 eV, so beside a steep edge they take in its tail.", "The rest of the states lies in shells that aren't named, such as most elements' outer s, or in no orbital, as between the atoms. Most metals' empty p shells aren't projected on, so their neighbours' counts and shares take in part of that weight.", "These states are calculated without spin–orbit coupling, which would split Au 5d and Pt 5d."], "structure": {"cell": {"a": 5.544, "b": 4.313, "c": 7.032, "beta": 109.4}, "sites": [["Zr", "2e", 0.2094, 0.25, 0.4341], ["Zr", "2e", 0.226, 0.25, 0.9226], ["Pt", "2e", 0.6773, 0.25, 0.296], ["Au", "2e", 0.6849, 0.25, 0.7923]], "relaxed_in": "r²SCAN", "starting_structure": "a guess, made by putting other elements into another crystal's structure, and relaxing or resizing it with learned potentials"}, "values": {"filled_shells": {"Zr 4d": {"electrons_per_atom": 3.0, "centre_eV": -2.67, "lower_mark_eV": -6.1, "upper_mark_eV": -0.4}, "Pt 5d": {"electrons_per_atom": 8.8, "centre_eV": -4.18, "lower_mark_eV": -5.9, "upper_mark_eV": -3.2}, "Au 5d": {"electrons_per_atom": 9.4, "centre_eV": -5.75, "lower_mark_eV": -6.4, "upper_mark_eV": -3.9}}, "states_at_the_fermi_level_per_eV_per_atom": 0.66, "mean_states_per_eV_per_atom_in_ranges_from_the_fermi_level": {"−1.5 to 0 eV": 0.65, "−0.3 to 0 eV": 0.58, "0 to 0.3 eV": 0.73, "0 to 1.5 eV": 0.98}, "shares_at_the_fermi_level_percent": {"Zr 4d": 66, "Pt 5d": 5, "Au 5d": 4, "the rest": 26}, "states_at_the_fermi_level_per_eV_per_atom_of_its_element": {"Zr 4d": 0.87, "Pt 5d": 0.13, "Au 5d": 0.096}}, "ground_state": {"method": "r²SCAN", "program": "our DFT code", "energy_above_hull_meV_per_atom": 13, "magnetic_order": "none"}, "notes_on_the_results": {"notes": ["Within 1.5 eV of the Fermi level the density of states, per eV and atom and averaged over about 0.1 eV, is highest (1.24) at +0.55 eV. Within 1.5 eV of the Fermi level it is lowest (0.46) at −0.45 eV."]}, "run_times": {"this_property": ["Our DFT code, r²SCAN single point with density of states (8 atoms, 336 k-points, 1,950-point k-mesh for the density of states): 32 s on 16 vCPUs (AMD EPYC)."]}}